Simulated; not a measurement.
{"formula": "SrP7", "space_group": "P2_1/c", "property": "effective masses", "method": {"name": "r²SCAN without spin–orbit coupling or phonons, as the bare bands' conductivity masses, averaged over each edge's carriers at 300 K", "program": "The DFT code and BoltzTraP2 26.3.1", "known_error": "In our tests against HSE06 with spin–orbit coupling, r²SCAN's mean masses were 8% off for the electrons of 12 semiconductors and 13% off for the holes of nine, which were mostly too light."}, "notes": ["A carrier's mass is the harmonic mean over directions.", "The distance to the next band is the least at one k-point, among the states within 0.1 eV of the edge.", "Coordinates of k are in the reciprocal axes of the conventional cell.", "The remaining notes are on the crystal's structure and ground state.", "The gap in r²SCAN is typically 20 to 30% too narrow, by our tests."], "structure": {"cell": {"a": 10.847, "b": 5.758, "c": 13.675, "beta": 124.22}, "sites": [["Sr", "4e", 0.2475, 0.1066, 0.2868], ["P", "4e", 0.0003, 0.537, 0.9199], ["P", "4e", 0.0432, 0.2033, 0.8699], ["P", "4e", 0.2125, 0.0526, 0.0433], ["P", "4e", 0.2157, 0.7053, 0.975], ["P", "4e", 0.3708, 0.5936, 0.277], ["P", "4e", 0.4119, 0.5638, 0.1378], ["P", "4e", 0.4167, 0.2163, 0.0708]], "relaxed_in": "r²SCAN", "starting_structure": "a guess, made by putting other elements into another crystal's structure, and relaxing or resizing it with learned potentials"}, "values": {"electron_mass_mₑ": 0.92, "electron_masses_by_direction_mₑ": {"along b": 0.76, "at 6° from a": 0.83, "at 6° from the normal to the ab plane": 1.4}, "electron_density_of_states_mass_mₑ": 1.4, "effective_density_of_conduction_states_at_300_K_per_cm3": 4.2e+19, "conduction_bottom_at": "near k = (0.5, 0.34, −0.05)", "distance_to_the_next_conduction_band_eV": 0.0, "hole_mass_mₑ": 1.4, "hole_masses_by_direction_mₑ": {"along b": 1.0, "at 15° from a": 1.2, "at 15° from the normal to the ab plane": 3.9}, "hole_density_of_states_mass_mₑ": 2.2, "effective_density_of_valence_states_at_300_K_per_cm3": 8.4e+19, "valence_top_at": "near k = (0, 0, 0.33)", "distance_to_the_next_valence_band_eV": 0.0}, "ground_state": {"method": "r²SCAN", "program": "dft", "energy_above_hull_meV_per_atom": 0, "magnetic_order": "none"}, "run_times": {"this_property": ["r²SCAN single point with band energies, 7 runs (32 atoms, 18 k-points): from 10 s (bands at 2 k-points) to 98 s (bands at 320 k-points) on 16 vCPUs (AMD EPYC), summing to 6.5 min.", "BoltzTraP2, band interpolation and Boltzmann transport (32 atoms, 8 bands, 635 irreducible k-points): 11 s on 4 vCPUs (Intel Xeon).", "Together these used 1.7 vCPU-hours."]}}